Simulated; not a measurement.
{"reaction": "GeCl4 + (CH3)2NNH2 → GeCl3NHN(CH3)2 + HCl", "what": "Protolysis in the gas: the CH3N(CH3)NH of (CH3)2NNH2 takes the place of Cl on Ge, and that leaves with its H.", "about": "One reaction of two uncharged molecules in the gas. The first is a precursor for atomic layer or chemical vapour deposition, a fragment of one or the product of its earlier exchanges, and the other a co-reactant, etchant, by-product or radical that it may meet. Such reactions run where doses overlap, and are only analogues of those on a surface. The reaction was listed by rule, so the same pair may react faster in another way, and its molecules may never have been made. Each is taken as a monomer, though some, such as BH3 and many of Al's, dimerise. Formulas show which atoms are joined, and no multiple bonds.", "method": {"program": "PySCF 2.15.1, in Gaussian basis sets with density fitting. Elements beyond Kr have scalar-relativistic core potentials, and lighter ones no relativity.", "search": "The learned potential OrbMol-v2 searched each molecule's shapes, conformers and spins. It sought the path from random guesses with the bonds half made, and by drawing the free molecules together, and followed each saddle down on both sides. Isomers of one complex are taken to interconvert freely.", "structures": "The lowest few forms of each molecule and the lowest path's saddles were relaxed in ωB97X-D3(BJ), in def2-TZVP with def2-SVP on C and H. So were that path's intermediates, and the reactants' complex and the deepest one where the potential binds them by over 34 kJ/mol, in one whole spin. That functional also gave the harmonic vibrations (by finite differences), the dipoles, the Mayer bond orders and the Hirshfeld charges, whose free atoms are spherical, spin-restricted Hartree–Fock ones.", "energies": "Single points on those structures in def2-TZVPD, with no counterpoise correction. ωB97M-V is the main method, and each molecule has the spin that is lowest in it. Open shells are unrestricted, and so is a singlet saddle, pair's complex or molecule with a partly filled d shell, where ωB97X-D3(BJ) finds that lower. Those states were tested for stability only in that functional, from which the others start. The d⁰ molecules of Cr, Ru and Os were tested too, unless a doubt says otherwise, but are taken as open shells only where all four functionals prefer that by 8 kJ/mol or more, since exact exchange favours it. Other singlet molecules are restricted and untested. r²SCAN has no exact exchange, and usually puts barriers too low. Spin–orbit coupling is left out, but for the levels of free O, OH and halogen atoms, which are from separate first-order PBE0 runs in our DFT code.", "CCSD(T)": "On restricted Hartree–Fock orbitals with a frozen core, in def2-TZVPP, plus MP2's change on going to def2-QZVPP. It isn't extrapolated to a complete basis. Transition metals' outer s and p shells, and the d shells of Ga to Br and In to I, are correlated in these valence bases with no counterpoise correction, which overbinds their saddles and complexes (by up to 26 kJ/mol, or 39%, in a few tests in MP2).", "thermal_terms": "Ideal gases at 1 bar, of rigid rotors with unscaled harmonic vibrations, each in one conformer. The entropy of modes under about 100 cm⁻¹ is damped by Grimme's formula. All the methods share these terms.", "rates": "Transition-state theory from the free reactants over each saddle, with Eckart's tunnelling. That is in series with their meeting, as hard spheres 5 Å across, and with the products' parting, by detailed balance with such a meeting (or for a single product, with its falling apart at kT/h). They're forward rates, in the limit of high pressure, with any complex in a steady state. An error of 10 kJ/mol changes one eightfold at 300 °C. The shared entropies' error can be tenfold too, and isn't in the spread."}, "known_errors": ["Against measurements on small molecules, ωB97M-V missed three of our five marks. Its reaction enthalpies are off by 7 kJ/mol on average (8%) in 27 cases with no transition metal, which passed, and by 20 (24%) in 14 with one, which missed. Its 16 rates of abstraction are off threefold on average, which passed. Its 12 other rates are off twentyfold, and their changes between like cases by 106%, which missed. The worst are its only two of transition metals: Ti(NMe2)4 with NH3 is ten million times too slow, for no known reason, and Fe(CO)4 with H2, which changes spin, 20,000 times too fast. Its 20 activation energies are off by 7 kJ/mol (42%), which missed. In that order CCSD(T), which lacks that Ti case, is off by 6%, 16%, elevenfold, eightfold and 21%. Four more cases have no calculated rate. Nearly all the rates are of silanes and germanes, and none is of Mo, W, Ru, Rh or Ir, nor of an exchange between centres, a silylation, an addition to an oxo or a transfer of O.", "In 47 random cases with a rate, most of them small, a separate search from other random starts gave one over ten times higher in 1 (2%), by 300,000 times, and over ten times lower in 2.", "DFT refines only the potential's lowest saddle for a stage, unless that fails. "], "molecules": {"GeCl4": {"spin": "singlet", "reacting_bonds": ["Ge–Cl 2.11 Å, order 1.12"], "charges_e": ["Ge +0.42"], "dipole_D": 0.0, "symmetry_number": 12}, "(CH3)2NNH2": {"spin": "singlet", "reacting_bonds": ["H–N 1.01 Å, order 0.99"], "dipole_D": 1.7, "symmetry_number": 1}, "GeCl3NHN(CH3)2": {"spin": "singlet", "reacting_bonds": ["Ge–N 1.80 Å, order 1.09; summed over that group's 2 donor atoms, 1.12"], "charges_e": ["Ge +0.45"], "dipole_D": 3.42, "symmetry_number": 1}, "HCl": {"spin": "singlet", "reacting_bonds": ["H–Cl 1.28 Å, order 0.99"], "dipole_D": 1.26, "symmetry_number": 1}}, "reaction_enthalpy_at_298_K_kJ_mol": {"ωB97M-V": 29.0, "PW6B95-D3(BJ)": 33.5, "PBE0-D3(BJ)": 32.0, "r²SCAN-D4": 31.9, "CCSD(T)": 23.4, "range": "10.1 kJ/mol, 34% of their mean size", "signs": "agree"}, "of_which_zero_point_kJ_mol": -13.1, "reaction_entropy_at_298_K_J_mol_K": -10.6, "ωB97M-V_reaction_free_energy_at_1_bar_kJ_mol": {"100 °C": 33.6, "200 °C": 35.4, "300 °C": 37.2, "400 °C": 38.9}, "paths": [{"whole_spin": "singlet", "tries": 160, "path": "The lowest found. A lower one may exist.", "stages": [{"saddle_between": "the reactants' complex and the products' complex, by descents in DFT", "imaginary_mode_cm-1": "135i", "enthalpy_over_the_free_reactants_at_298_K_kJ_mol": {"ωB97M-V": 55.7, "PW6B95-D3(BJ)": 60.7, "PBE0-D3(BJ)": 49.2, "r²SCAN-D4": 47.6, "CCSD(T)": 56.2, "range": "13.1 kJ/mol, 24% of their mean size", "signs": "agree"}, "of_which_zero_point_kJ_mol": -0.9, "entropy_at_298_K_J_mol_K": -170.6, "parting": ["Ge–Cl 3.02 Å, order 0.28", "H–N 1.13 Å, order 0.66"], "forming": ["Ge–N 1.92 Å, order 0.81; summed over that group's 2 donor atoms, 0.83", "H–Cl 1.74 Å, order 0.41"], "charge_on_the_first_reactants_atoms_e": -0.3, "structure_Å": "Cl 0.00 0.00 0.00; Ge 1.83 -0.92 -0.45; Cl 3.28 0.24 0.63; Cl 2.16 -2.89 0.16; Cl 0.18 -2.27 -2.59; C 4.62 0.04 -2.67; H 4.36 0.66 -3.55; H 5.63 -0.36 -2.80; H 4.62 0.66 -1.76; N 3.70 -1.08 -2.50; C 3.70 -1.99 -3.65; H 3.43 -1.47 -4.59; H 2.98 -2.80 -3.47; H 4.70 -2.42 -3.75; N 2.37 -0.60 -2.27; H 1.57 -1.25 -2.73; H 2.24 0.37 -2.56"}]}], "rates": {"°C": [100, 200, 300, 400], "log10_rate_constant_cm3_per_molecule_and_s": {"ωB97M-V": [-23.2, -21.5, -20.4, -19.6], "PW6B95-D3(BJ)": [-23.9, -22.1, -20.8, -20.0], "PBE0-D3(BJ)": [-22.3, -20.8, -19.8, -19.1], "r²SCAN-D4": [-22.1, -20.6, -19.6, -18.9], "CCSD(T)": [-23.3, -21.6, -20.4, -19.6], "range": [1.8, 1.5, 1.2, 1.1]}, "ωB97M-V_log10_chance_per_collision": [-13.7, -12.1, -11.0, -10.2], "ωB97M-V_limited_at_300_°C_by": "a saddle", "ωB97M-V_tunnelling_factor_at_the_highest_saddle": [1.0, 1.0, 1.0, 1.0]}, "run_times": ["search over shapes, conformers and spins, with the learned potential OrbMol-v2, 4 runs (2 to 15 atoms): 10 to 41 s each on 4 vCPUs (AMD EPYC, Intel Xeon).", "ωB97X-D3(BJ) relaxations and vibrations, and single points in four functionals, in PySCF, 2 runs (5 to 15 atoms): 176 to 1,329 s each on 8 vCPUs (AMD EPYC, Intel Xeon).", "ωB97X-D3(BJ) relaxations and vibrations, and single points in four functionals, in PySCF, 2 runs (2 to 12 atoms): 8 to 291 s each on 4 vCPUs (AMD EPYC).", "search for a reaction's path, with the learned potential OrbMol-v2, 2 runs (17 atoms): 436 to 515 s each on 16 vCPUs (AMD EPYC).", "ωB97X-D3(BJ) saddle search and vibrations, and single points in four functionals, in PySCF (17 atoms): 2,918 s on 16 vCPUs (AMD EPYC).", "CCSD(T) in a triple-zeta basis, and MP2 in that and a quadruple-zeta one, in PySCF, 2 runs (15 to 17 atoms): 2,118 to 4,253 s each on 32 vCPUs (AMD EPYC, Intel Xeon).", "CCSD(T) in a triple-zeta basis, and MP2 in that and a quadruple-zeta one, in PySCF, 2 runs (5 to 12 atoms): 247 to 357 s each on 8 vCPUs (AMD EPYC).", "CCSD(T) in a triple-zeta basis, and MP2 in that and a quadruple-zeta one, in PySCF (2 atoms): 4 s on 4 vCPUs (AMD EPYC)."]}